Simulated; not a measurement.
{"property": "nucleation of a metal on a surface: a small cluster, flat against heaped", "metal": "Al", "atoms": 5, "substrate": "TiN(111), with a full layer of NH in the places of the next N", "series": ["Al clusters on TiN(111), with a full layer of NH in the places of the next N, by the number of atoms", "Clusters of 5 atoms on TiN(111), with a full layer of NH in the places of the next N, by the metal", "Clusters of 5 Al atoms, by the substrate"], "slab": "The slab was cut from the bulk crystal, with 7 atomic layers, of which 4 are Ti. The lowest 3 are held at the bulk's places. A held layer of O covers its back. Its cell has 120 atoms. The full, ordered layer is an idealised ending.", "method": "Plane-wave PAW DFT, with a dipole correction, a 3×3 k-mesh and 0.15 eV of Gaussian smearing, from which the energies are extrapolated to none. r²SCAN+rVV10 (cutoff 570 eV) chose the structures. RPBE (510 eV) and PBEsol (510 eV) relaxed those again wherever they give a value, with no wider search. All are on r²SCAN+rVV10's lattice. In the DFT code each final energy had a search for lower electronic states with collinear spins, which doesn't try every magnetic order. There is no spin–orbit, zero-point or thermal term, and no vibrations were calculated. The free atom is in each method's lowest state, which needn't be the real atom's.", "search": "The learned potentials PET-MAD-S v1.6.0 and PET-OMat-S v1.0.0 (with D3) and a third one relaxed 550 random, grown and altered starts, some of them as deep as the lone adatom, and any that split or came within 4.3 Å of its periodic image was dropped. r²SCAN+rVV10 at 450 eV on a 2×2 k-mesh shifted off Γ began to relax 32 of their low structures, and went on with 8, of which 4 had the full settings. A potential also chose some of the relaxations' steps, but every structure here ends on DFT's own forces (at most 0.06 eV/Å, or 0.08 in the other relaxed methods).", "definitions": "A cluster is heaped if an atom sits on top of others, or stands over 1.2 Å above one and clearly further from the slab, so an upright one counts. Any other is called flat, and can be tilted, puckered or even three-dimensional. Either may be a saddle. One under which a bond of the slab has parted counts apart, as reacted. Reactions, alloying and defects weren't searched for. But for their difference, the energies are of the lower of flat and heaped, and a positive binding is a gain.", "known_errors": "This method missed our own marks against measurements. In r²SCAN+rVV10, dimers' binding on metals had a median error of 47% (0.09 eV; always guessing the measured median gives 34%), too strong in 6 of 14, with the right sign in 10 of 11 changes over 0.1 eV. Lone atoms' binding, nearly all on metals, had a median error of 26% (0.53 eV; always guessing the measured median gives 15%), too strong in 21 of 26, with the right sign in 48 of 62 changes over 0.1 eV. Whether the flat cluster of six is the lower gave the observed wetting in 50 of 59 pairs, and wrongly said 'wets' in 9 and 'does not wet' in 0, while guessing that metals alone are wetted gets 50. No nitride, silica or passivated face was among these. A search of twice the effort from another seed, on 25 random pairs of this sort, ended over 0.1 eV lower for 8 of 129 structures and as much higher for 1 (by at most 1.2 eV, or 11% of that one's binding against free atoms). It found 6 forms that the first hadn't, and missed 3. With a denser mesh (and a metal one layer thicker) or a wider sheet, the binding per atom of 12 clusters of four against free atoms moved by at most 0.09 eV (2%). Heaped less flat moved by at most 0.11 eV (10% of its mean size), but for one case whose new search missed the lowest heap, by 2.0 eV.", "doubts": ["Some of these results are doubtful; see the notes after them."], "energies_eV": {"heaped less flat, for the whole cluster (positive if flat is lower)": {"r²SCAN+rVV10": -1.43, "RPBE": -1.74, "PBEsol": -0.94}, "binding per atom, against lone adatoms": {"r²SCAN+rVV10": -0.26, "RPBE": -0.14, "PBEsol": -0.33}, "binding of the last atom, against a lone adatom": {"r²SCAN+rVV10": -0.54, "RPBE": -0.27, "PBEsol": -0.61}, "energy per atom over the bulk metal": {"r²SCAN+rVV10": 0.45, "RPBE": 0.47, "PBEsol": 0.37}, "binding per atom, against free atoms": {"r²SCAN+rVV10": 3.29, "RPBE": 2.69, "PBEsol": 3.44}, "binding against two clusters, of 3 and 2 atoms": {"r²SCAN+rVV10": -0.19, "RPBE": 0.12, "PBEsol": -0.7}}, "agreement_on_the_sign": {"heaped less flat, for the whole cluster (positive if flat is lower)": "all 3 methods agree", "binding per atom, against lone adatoms": "all 3 methods agree"}, "reacted_over_the_lowest_intact_in_r²SCAN+rVV10_eV": -2.66, "structures_in_r²SCAN+rVV10": {"surface_cell_ang": [[10.35, 0.0], [-5.17, 8.96]], "flat": {"shape": "a line", "raised_atoms": 0, "distances_between_neighbours_ang": [2.95, 2.95, 2.98, 2.98], "each_atom's_nearest_in_the_slab_ang": ["N 1.95, N 1.98, N 2.02, H 2.23", "N 1.93, N 2.02, N 2.03", "N 1.92, N 2.04, N 2.04", "N 1.93, N 2.02, N 2.03", "N 1.95, N 1.98, N 2.02, H 2.23"], "heights_over_the_clean_slab's_highest_atom_but_H_ang": [1.27, 1.33, 1.32, 1.33, 1.27], "largest_move_of_a_slab_atom_but_H_ang": 0.3, "bader_charge_e": 7.39, "atoms'_Hirshfeld_moments_muB": [0.0, 0.0, 0.0, 0.0, 0.0], "moment_of_the_cell_muB": 0.0, "work_function_eV": 4.42, "binding_within_the_cluster_lifted_off_and_frozen_eV": 5.59, "binding_of_that_frozen_cluster_to_the_slab_eV": 9.45, "distance_to_its_periodic_image_ang": 5.2, "atoms_from_its_middle_ang": ["Al 5.13 2.98 -0.04", "Al 2.56 1.48 0.03", "Al 0.01 -0.02 0.02", "Al -2.56 -1.47 0.03", "Al -5.15 -2.96 -0.03"], "nearest_slab_atoms_ang": ["N 0.78 -1.36 -1.14", "N -1.79 -2.83 -1.11", "N 3.34 0.14 -1.11", "N -4.37 -4.36 -1.14", "N 5.96 1.60 -1.14", "N -6.82 -2.90 -1.10", "N 5.93 4.46 -1.09", "N 0.83 1.53 -1.01", "N -1.74 0.05 -1.01", "N 3.37 3.01 -1.02", "N -4.29 -1.41 -1.02", "H -4.05 -4.88 -0.32", "H 6.25 1.07 -0.32", "H 1.12 -1.95 -0.37", "H 3.50 -0.58 -0.40", "H -1.25 -3.32 -0.40", "H -4.79 -0.71 -0.46", "H 3.01 3.80 -0.46", "H 6.29 4.97 -0.29", "H -7.45 -2.95 -0.29", "H 0.29 2.26 -0.53", "H -2.11 0.88 -0.53", "Ti 4.28 1.51 -2.42", "Ti -3.45 -2.95 -2.42", "Ti -6.09 -4.45 -2.37", "Ti 6.90 3.05 -2.37", "Ti 1.70 0.04 -2.43", "Ti -0.88 -1.45 -2.43", "Ti 4.30 4.57 -2.45", "Ti -6.11 -1.43 -2.45", "Ti 1.67 3.06 -2.49", "Ti -3.49 0.08 -2.49", "Ti -0.93 1.60 -2.47"]}, "heaped": {"shape": "three-dimensional", "raised_atoms": 2, "distances_between_neighbours_ang": [2.48, 2.65, 2.66, 2.69, 2.81, 2.91, 2.95], "each_atom's_nearest_in_the_slab_ang": ["N 1.91, N 1.96, N 2.00", "N 1.91, N 1.91, N 1.99", "N 1.91, N 1.94, N 1.98", "H 3.23", "H 2.68, N 3.07"], "heights_over_the_clean_slab's_highest_atom_but_H_ang": [1.24, 1.21, 1.22, 3.53, 3.25], "largest_move_of_a_slab_atom_but_H_ang": 0.28, "bader_charge_e": 4.54, "atoms'_Hirshfeld_moments_muB": [0.0, 0.0, 0.0, 0.0, 0.0], "moment_of_the_cell_muB": 0.0, "work_function_eV": 4.02, "binding_within_the_cluster_lifted_off_and_frozen_eV": 8.55, "binding_of_that_frozen_cluster_to_the_slab_eV": 7.92, "distance_to_its_periodic_image_ang": 5.3, "atoms_from_its_middle_ang": ["Al 0.13 -1.03 -0.85", "Al 2.68 0.44 -0.88", "Al -2.36 0.48 -0.87", "Al -1.37 -0.40 1.44", "Al 0.92 0.50 1.16"], "nearest_slab_atoms_ang": ["N 3.52 -0.94 -1.89", "N -1.60 1.87 -1.95", "N 3.51 1.86 -1.87", "N 0.93 -2.42 -1.90", "N -4.03 0.45 -1.86", "N -1.56 -1.03 -1.86", "N 0.98 0.44 -1.91", "H -1.23 2.48 -1.21", "H 0.53 1.21 -1.40", "H -2.05 -1.80 -1.39", "H 1.32 -3.05 -1.20", "H 3.80 -1.64 -1.20", "H -4.74 0.39 -1.13", "H 3.80 2.55 -1.18", "Ti -3.34 2.01 -3.16", "Ti 1.89 -1.08 -3.24", "Ti 4.49 0.47 -3.18", "Ti -0.72 0.49 -3.31", "Ti 1.86 2.02 -3.23", "Ti -0.72 -2.59 -3.22", "Ti -3.37 -1.06 -3.21"]}, "reacted": {"shape": "planar", "distances_between_neighbours_ang": [2.91, 2.91, 2.93, 3.0, 3.0, 3.01, 3.01], "each_atom's_nearest_in_the_slab_ang": ["N 1.94, N 1.96, N 1.96", "N 1.94, N 1.96, N 1.96", "N 1.94, N 1.96, N 1.96", "H 1.58, N 1.89, N 1.89, N 1.93", "H 1.58, N 1.89, N 1.89, N 1.93"], "heights_over_the_clean_slab's_highest_atom_but_H_ang": [1.28, 1.28, 1.25, 1.11, 1.11], "slab_bonds_parted": {"H–N": 2}, "largest_move_of_a_slab_atom_but_H_ang": 0.29, "bader_charge_e": 9.64, "atoms'_Hirshfeld_moments_muB": [0.4, 0.4, 0.4, 0.0, 0.0], "moment_of_the_cell_muB": 1.5, "work_function_eV": 3.95, "distance_to_its_periodic_image_ang": 5.2, "atoms_from_its_middle_ang": ["Al 1.53 -1.46 0.07", "Al 1.53 1.46 0.07", "Al -0.98 0.00 0.05", "Al -1.04 3.00 -0.10", "Al -1.04 -3.00 -0.10"], "nearest_slab_atoms_ang": ["H -1.13 3.16 1.48", "H -1.13 -3.16 1.48", "N -0.22 4.42 -1.03", "N -0.22 -4.42 -1.03", "N -2.68 2.99 -1.03", "N -2.68 -2.99 -1.03", "N -0.16 1.49 -0.92", "N -0.16 -1.49 -0.92", "N -2.62 0.00 -1.00", "N 2.36 -2.86 -0.99", "N 2.36 2.86 -0.99", "N 2.39 0.00 -0.92", "H 0.10 -4.99 -0.25", "H 0.10 4.99 -0.25", "H -3.33 2.79 -0.26", "H -3.33 -2.79 -0.26", "H 2.69 -3.50 -0.26", "H 2.69 3.50 -0.26", "H 3.32 0.00 -0.49", "H -3.36 0.00 -0.30", "Ti -1.93 4.54 -2.32", "Ti -1.93 -4.54 -2.32", "Ti 0.73 3.00 -2.33", "Ti 0.73 -3.00 -2.33", "Ti -1.92 1.47 -2.33", "Ti -1.92 -1.47 -2.33", "Ti 0.66 0.00 -2.35", "Ti 3.34 -1.54 -2.32", "Ti 3.34 1.54 -2.32", "N -1.04 3.00 -3.47", "N -1.04 -3.00 -3.47"]}}, "lone_adatom": {"binding_against_the_free_atom_eV": {"r²SCAN+rVV10": 3.56, "RPBE": 2.83, "PBEsol": 3.77}, "in_r²SCAN+rVV10": {"each_atom's_nearest_in_the_slab_ang": ["N 1.90, N 1.90, N 1.90"], "heights_over_the_clean_slab's_highest_atom_but_H_ang": [1.1], "largest_move_of_a_slab_atom_but_H_ang": 0.17, "bader_charge_e": 1.67, "atoms'_Hirshfeld_moments_muB": [0.6], "moment_of_the_cell_muB": 0.7, "work_function_eV": 2.88}}, "free_atom's_unpaired_electrons": {"r²SCAN+rVV10": 1.0, "RPBE": 1.0, "PBEsol": 1.0}, "bulk_metal_cohesive_energy_eV": {"r²SCAN+rVV10": 3.74, "RPBE": 3.16, "PBEsol": 3.81}, "clean_slab_in_r²SCAN+rVV10": {"work_function_eV": 2.51}, "other_runs": "Those of the lone adatom, the clean slab and the other references are in this pair's record of two atoms, and each smaller cluster's in its own.", "notes_on_the_results": {"doubts": ["The lone adatom is only metastable. A separate search found one that stretches or opens a bond of the surface, and is more strongly bound by 1.20 eV in r²SCAN+rVV10 (25% of its binding) and 1.12 eV in RPBE (28% of its binding).", "With 3, 4 and 5 Al a reacted structure lies lower in r²SCAN+rVV10, so the intact ones that the energies use are only metastable."]}, "run_times": ["relaxations with a learned potential, and not DFT, 5 runs (125 atoms): 1 to 16 s each on one shared H100.", "search for a cluster's structures on the learned potential PET-MAD-S v1.6.0 (125 atoms): 451 s on 8 vCPUs (AMD EPYC).", "search for a cluster's structures on the learned potential PET-OMat-S v1.0.0 (125 atoms): 486 s on 8 vCPUs (Intel Xeon).", "r²SCAN+rVV10 points of a first look at a cluster, in the DFT code, 9 runs (125 atoms): 112 to 186 s each on 8 vCPUs (AMD EPYC 9755, Intel Xeon).", "r²SCAN+rVV10 points of a first look at a cluster (first steps chosen on PET-MAD-S v1.6.0, corrected to them), in the DFT code, 7 runs (125 atoms): 159 to 316 s each on 8 vCPUs (AMD EPYC 9755, Intel Xeon).", "r²SCAN+rVV10 points of a first look at a cluster (first steps chosen on PET-OMat-S v1.0.0, corrected to them), in the DFT code, 6 runs (125 atoms): 129 to 347 s each on 8 vCPUs (AMD EPYC 9755, Intel Xeon).", "r²SCAN+rVV10 points that relax a cluster (first steps chosen on PET-MAD-S v1.6.0, corrected to them), in the DFT code (125 atoms): 245 s on 8 vCPUs (AMD EPYC 9755).", "r²SCAN+rVV10 points that relax a cluster, with the search for lower states, in the DFT code (125 atoms): 1,105 s on 32 vCPUs (AMD EPYC 9755).", "r²SCAN+rVV10 points that relax a cluster, with the search for lower states (first steps chosen on PET-MAD-S v1.6.0, corrected to them), in the DFT code, 2 runs (125 atoms): 739 to 2,749 s each on 32 vCPUs (Intel Xeon).", "r²SCAN+rVV10 points that relax a cluster, with the search for lower states (first steps chosen on PET-OMat-S v1.0.0, corrected to them), in the DFT code (125 atoms): 985 s on 32 vCPUs (AMD EPYC 9755).", "search for a cluster's structures at the lone adatom's depth, on the learned potential PET-MAD-S v1.6.0, 2 runs (125 atoms): 186 to 202 s each on 16 vCPUs (AMD EPYC).", "search for a cluster's structures at the lone adatom's depth, on the learned potential PET-OMat-S v1.0.0, 2 runs (125 atoms): 96 to 207 s each on 16 vCPUs (AMD EPYC, Intel Xeon).", "r²SCAN+rVV10 points of a first look at a cluster (first steps chosen on PET-MAD-S v1.6.0, corrected to them), in the DFT code, 5 runs (125 atoms): 18 to 33 s each on one H100.", "r²SCAN+rVV10 points of a first look at a cluster (first steps chosen on PET-OMat-S v1.0.0, corrected to them), in the DFT code, 5 runs (125 atoms): 19 to 35 s each on one H100.", "RPBE points that relax a cluster, with the search for lower states, in the DFT code (125 atoms): 546 s on 32 vCPUs (AMD EPYC 9755).", "PBEsol points that relax a cluster, with the search for lower states, in the DFT code (125 atoms): 437 s on 32 vCPUs (AMD EPYC 9755).", "r²SCAN+rVV10 single points of a cluster lifted off its slab, with the search for lower states, in the DFT code, 2 runs (5 atoms): 416 to 805 s each on 8 vCPUs (AMD EPYC 9755).", "RPBE points that relax a cluster, with the search for lower states (first steps chosen on PET-MAD-S v1.6.0, corrected to them), in the DFT code (125 atoms): 450 s on 32 vCPUs (AMD EPYC 9755).", "PBEsol points that relax a cluster, with the search for lower states (first steps chosen on PET-MAD-S v1.6.0, corrected to them), in the DFT code (125 atoms): 289 s on 32 vCPUs (Intel Xeon)."]}